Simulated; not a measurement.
{"material": "P2₁/c La₂Si₂O₇(011) on I4₁/a SrWO₄(001)", "family": "junctions of semiconductors and insulators", "design": {"substrate": "SrWO4", "film": "La2Si2O7", "fit": 1}, "method": "One abrupt interface between two stoichiometric slabs in vacuum, at 0 K, with the film strained to the substrate. Indices are on the axes of each space group's standard setting. Each crystal was relaxed beforehand in r²SCAN+rVV10 in VASP. The learned potential PET-MAD ranked its faces and endings, and with D3 chose the arrangement, and but for magnetic metals and some other magnets set the film's thinning and inner displacements and each slab's far face, which DFT holds as they are. r²SCAN+rVV10 in our DFT code (PAW, 480 eV, dipole correction) relaxed up to 6 Å on each side of the interface, and the same atoms of each slab alone, for up to three pairs of endings. The values are those of the pair with the highest work of separation less the cost of its two cuts, which is the potential's less what the bare slabs gain in DFT. Band edges are those of the unstrained bulk crystals in HSE06, plus any spin–orbit shift from r²SCAN in VASP, lined up by the atoms' potentials in each slab's middle, and followed to the interface along any field there.", "check_against_measurements": {"summary": "The valence offsets were compared with published measurements on 103 pairs, whatever face was measured, and the conduction offsets on 40, many of them derived from measured gaps. They were 0.91 and 0.93 eV off (root mean square). Half of the valence offsets were within 0.38 eV, but 19 missed by over 1 eV, and the worst by 3.9 eV. Sorted afterwards, those with a face that is said to be made neutral by a partly filled plane, or with a warning of a field, did no better than predicting no change, and those with a gap of over 6 eV were about 1.2 eV off. The work and the dipole are unchecked. About a fifth of the library was added after this comparison: most of its magnets, ordered alloys and semimetals, every crystal of over 24 atoms, and those with Pr, Nd or a noble gas.", "properties": {"valence offset": {"bar": "missed, with a mean error in a change of 0.92 eV, against a bar of 0.35 and 1.76 for predicting no change", "least_change_taken_as_resolved": "0.95 eV"}, "conduction offset": {"bar": "missed, with a mean error in a change of 0.70 eV, against a bar of 0.35 and 1.42 for predicting no change", "least_change_taken_as_resolved": "0.95 eV"}}}, "known_limit": "Our DFT code often warns that a k-mesh, which is shifted off Γ, lacks the crystal's symmetry. For 107 bulk crystals with that warning, the HSE06 gaps were within 0.1 eV of VASP's. Its effect on the slabs is untested.", "warnings": ["Only those faces of La₂Si₂O₇ that have small cells were tried, so it may have one of lower energy.", "Nothing tests how far the two crystals would react in time, or whether this interface could be grown. Other faces, endings or oxygen contents can give very different values."], "caution": "Some of these results are doubtful; see the notes after them.", "substrate": {"formula": "SrWO4", "space_group": "I4_1/a", "lattice_lengths_A": [5.406, 5.406, 11.843], "face": "(001)", "cells_in_the_ending": 1, "outer_planes_before_relaxing": "O₂, SrW at 1.0 Å, O₂ at 2.0 Å, O₂ at 3.0 Å", "on_the_relaxed_bare_face": "each element's outermost atom lies at a depth of 0.0 Å for O, 0.9 Å for Sr and 1.0 Å for W", "hse06_gap_eV": 5.95, "r2scan_rvv10_gap_without_spin_orbit_coupling_eV": 4.91, "spin_orbit_coupling_included": true, "bare_ionisation_energy_eV": 8.27, "bare_electron_affinity_eV": 2.32}, "film": {"formula": "La2Si2O7", "space_group": "P2_1/c", "lattice_lengths_A": [5.424, 8.746, 14.177], "face": "(011)", "cells_in_the_ending": 1, "outer_planes_before_relaxing": "La, La at 0.4 Å, O₂ at 0.9 Å, O₃ at 1.4 Å (the cut goes through a plane of La₂O, and leaves it partly filled, with La)", "on_the_relaxed_bare_face": "each element's outermost atom lies at a depth of 0.0 Å for La, 0.1 Å for O and 1.3 Å for Si", "note": "The lattice lengths are the unstrained crystal's, and the bare levels the strained film's.", "hse06_gap_eV": 6.95, "r2scan_rvv10_gap_without_spin_orbit_coupling_eV": 5.57, "spin_orbit_coupling_included": true, "bare_ionisation_energy_eV": 5.4, "bare_electron_affinity_eV": -1.55}, "fit": "1 cell of La₂Si₂O₇(011) on 3 of SrWO₄(001), with [100] along [100], in 87.7 Å² and 258 atoms; the film is strained by +2.8% and −0.4% in the plane and −1.1% along its normal", "values": {"valence_offset_eV": 0.04, "conduction_offset_eV": 1.04, "work_of_separation_J_per_m2": 1.01, "shortest_distance_across_A": 2.39, "interface_dipole_eV": -2.84, "alignment": "between types I and II, as the two valence edges are nearly level"}, "standard_errors": {}, "definitions": {"valence_offset_eV": "The film's valence edge less the substrate's.", "conduction_offset_eV": "The film's conduction edge less the substrate's.", "work_of_separation_J_per_m2": "The energy to part the interface into two relaxed slabs, with the film still strained.", "shortest_distance_across_A": "The shortest distance between an atom of the substrate and one of the film.", "interface_dipole_eV": "How far joining raises the film's levels against the substrate's, from where a common vacuum level puts them."}, "search": ["the learned potential PET-MAD, with D3's dispersion, relaxed 32 placings, and has a work of separation of 0.90 J/m² for this one", "SrWO₄ ends, before relaxing and in one cell of its face, in O₂, SrW at 1.0 Å, O₂ at 2.0 Å, O₂ at 3.0 Å", "La₂Si₂O₇ ends, before relaxing and in one cell of its face, in La, La at 0.4 Å, O₂ at 0.9 Å, O₃ at 1.4 Å (the cut goes through a plane of La₂O, and leaves it partly filled, with La)"], "other_endings": [], "bonding": "shortest distance across 2.39 Å (La–O, the film's atom first); contacts within 1.17 times their covalent radii and 0.7 Å of both atoms' shortest: La–O 6.8 per nm² at 2.39–2.89 Å, O–Sr 8.0 per nm² at 2.44–2.99 Å, Si–Sr 1.1 per nm² at 3.45 Å", "structure": {"cell_A": [[5.406, 0.0, 0.0], [0.0, 16.219, 0.0], [0.0, 0.0, 56.0]], "symbols": "O O Sr W O O O O Sr W O O O O Sr W O O O O Sr W O O O O Sr W O O O O Sr W O O O O Sr W O O O O Sr W O O O O Sr W O O O O Sr W O O O O Sr W O O O O Sr W O O O O Sr W O O O O Sr W O O O O Sr W O O O O Sr W O O O O Sr W O O O O Sr W O O O O Sr W O O O O Sr W O O O O Sr W O O La La O O O O O La O Si O O Si O Si Si O O O La O O O O La O O O Si Si O Si O O Si O La O O O O O La La La La O O O O O La O Si O O Si O Si Si O O O La O O O O La O O O Si Si O Si O O Si O La O O O O O La La La La O O O O O La O Si O O Si O Si Si O O O La O O O O La O O O Si Si O Si O O Si O La O O O O O La La", "substrate_atoms": 126, "positions_from_the_learned_potential_A": [[0.85, 4.23, 7.03], [4.55, 1.18, 7.03], [2.7, 2.7, 7.98], [5.4, 0.0, 8.03], [4.11, 4.53, 8.95], [1.29, 0.87, 8.95], [1.27, 3.52, 9.94], [4.13, 1.89, 9.94], [2.7, 5.41, 10.91], [5.4, 2.7, 10.9], [4.63, 3.96, 11.9], [0.78, 1.45, 11.9], [3.48, 1.43, 12.9], [1.93, 3.98, 12.9], [0.0, 0.0, 13.89], [2.7, 2.7, 13.89], [1.43, 1.93, 14.88], [3.98, 3.48, 14.88], [3.98, 0.78, 15.86], [1.43, 4.63, 15.86], [0.0, 2.7, 16.85], [2.7, 0.0, 16.85], [1.93, 1.27, 17.84], [3.48, 4.13, 17.84], [0.78, 4.13, 18.82], [4.63, 1.27, 18.82], [2.7, 2.7, 19.81], [0.0, 0.0, 19.81], [4.13, 4.63, 20.8], [1.27, 0.78, 20.8], [1.23, 3.5, 21.84], [4.26, 1.9, 21.88], [2.68, 5.45, 22.77], [0.04, 2.73, 22.9], [4.45, 3.92, 23.8], [0.95, 1.5, 23.9], [3.63, 1.29, 24.69], [1.64, 3.95, 24.56], [0.08, 16.1, 26.04], [2.58, 2.61, 25.35], [1.56, 1.9, 26.61], [3.66, 3.56, 26.41], [0.85, 9.64, 7.03], [4.55, 6.59, 7.03], [2.7, 8.11, 7.98], [5.4, 5.41, 8.03], [4.11, 9.94, 8.95], [1.29, 6.28, 8.95], [1.27, 8.92, 9.94], [4.13, 7.3, 9.94], [2.7, 10.81, 10.91], [5.4, 8.11, 10.9], [4.63, 9.36, 11.9], [0.78, 6.86, 11.9], [3.48, 6.84, 12.9], [1.93, 9.38, 12.9], [0.0, 5.41, 13.89], [2.7, 8.11, 13.89], [1.43, 7.33, 14.88], [3.98, 8.89, 14.88], [3.98, 6.18, 15.86], [1.43, 10.04, 15.86], [0.0, 8.11, 16.85], [2.7, 5.41, 16.85], [1.93, 6.68, 17.84], [3.48, 9.54, 17.84], [0.78, 9.54, 18.82], [4.63, 6.68, 18.82], [2.7, 8.11, 19.81], [0.0, 5.41, 19.81], [4.13, 10.04, 20.8], [1.27, 6.18, 20.8], [1.25, 8.86, 21.85], [4.13, 7.35, 21.88], [2.7, 10.75, 22.74], [5.4, 8.11, 22.87], [4.57, 9.34, 23.86], [0.76, 6.83, 23.87], [3.44, 6.71, 24.89], [1.82, 9.41, 24.71], [5.33, 5.39, 25.93], [2.58, 8.09, 25.67], [1.3, 7.46, 26.7], [3.74, 8.91, 26.75], [0.85, 15.05, 7.03], [4.55, 11.99, 7.03], [2.7, 13.52, 7.98], [5.4, 10.81, 8.03], [4.11, 15.35, 8.95], [1.29, 11.69, 8.95], [1.27, 14.33, 9.94], [4.13, 12.7, 9.94], [2.7, 0.0, 10.91], [5.4, 13.52, 10.9], [4.63, 14.77, 11.9], [0.78, 12.26, 11.9], [3.48, 12.24, 12.9], [1.93, 14.79, 12.9], [0.0, 10.81, 13.89], [2.7, 13.52, 13.89], [1.43, 12.74, 14.88], [3.98, 14.29, 14.88], [3.98, 11.59, 15.86], [1.43, 15.44, 15.86], [0.0, 13.52, 16.85], [2.7, 10.81, 16.85], [1.93, 12.08, 17.84], [3.48, 14.95, 17.84], [0.78, 14.95, 18.82], [4.63, 12.08, 18.82], [2.7, 13.52, 19.81], [0.0, 10.81, 19.81], [4.13, 15.44, 20.8], [1.27, 11.59, 20.8], [1.17, 14.33, 21.82], [4.17, 12.72, 21.82], [2.72, 0.03, 22.69], [5.38, 13.51, 22.84], [4.44, 14.66, 23.91], [0.88, 12.27, 23.76], [3.61, 12.18, 24.62], [1.75, 14.89, 24.52], [5.37, 10.81, 25.89], [2.74, 13.61, 25.31], [1.52, 12.87, 26.37], [3.71, 14.37, 26.6], [0.2, 5.45, 48.97], [0.32, 15.38, 48.68], [4.05, 7.11, 48.75], [1.41, 7.36, 48.38], [2.66, 15.14, 48.51], [0.01, 13.33, 48.19], [1.97, 4.27, 48.37], [5.37, 9.34, 47.8], [4.32, 0.75, 47.59], [2.86, 7.3, 47.65], [4.48, 4.14, 47.49], [1.55, 0.97, 47.53], [2.88, 0.05, 47.38], [1.35, 11.23, 47.15], [2.93, 4.44, 47.06], [0.12, 12.28, 46.97], [3.23, 8.68, 46.9], [4.25, 11.27, 46.85], [2.85, 6.02, 46.62], [0.19, 2.33, 46.18], [2.85, 15.66, 45.84], [2.43, 3.51, 45.85], [0.6, 8.99, 45.73], [0.24, 13.2, 45.62], [2.75, 10.37, 45.23], [5.4, 6.68, 44.64], [4.15, 1.38, 44.48], [5.12, 3.99, 44.45], [2.93, 0.31, 44.47], [0.19, 8.27, 44.35], [1.56, 1.17, 44.2], [0.18, 12.79, 44.06], [1.41, 11.75, 43.7], [4.26, 8.91, 43.69], [5.39, 5.38, 43.7], [4.22, 12.01, 43.64], [2.84, 3.38, 43.51], [1.43, 8.6, 43.36], [3.26, 15.6, 43.19], [0.44, 14.07, 43.1], [1.35, 5.26, 42.81], [4.17, 5.45, 42.59], [0.07, 0.25, 42.41], [2.77, 13.5, 42.27], [0.12, 10.36, 41.95], [2.81, 7.4, 41.81], [4.12, 2.2, 41.64], [1.53, 2.39, 41.4], [2.43, 9.79, 41.11], [5.04, 8.26, 41.03], [1.45, 15.26, 40.86], [0.04, 4.27, 40.71], [4.07, 11.85, 40.58], [2.9, 2.26, 40.52], [4.04, 14.95, 40.53], [1.48, 12.11, 40.52], [2.7, 11.07, 40.17], [1.35, 6.48, 40.03], [2.69, 15.57, 39.86], [5.4, 7.34, 39.76], [3.23, 3.6, 39.68], [4.15, 6.3, 39.65], [2.88, 0.94, 39.57], [0.1, 13.6, 39.07], [2.69, 10.65, 38.6], [2.28, 14.78, 38.52], [0.59, 4.1, 38.51], [0.15, 8.23, 38.41], [2.76, 5.28, 37.94], [5.39, 1.72, 37.45], [4.11, 12.58, 37.37], [5.04, 15.28, 37.33], [2.86, 11.55, 37.26], [0.17, 3.31, 37.16], [1.5, 12.4, 36.98], [0.15, 7.81, 36.85], [1.38, 6.77, 36.5], [4.23, 3.93, 36.49], [5.36, 0.4, 36.5], [4.19, 7.03, 36.44], [2.81, 14.62, 36.31], [1.41, 3.62, 36.15], [3.23, 10.62, 35.99], [0.41, 9.09, 35.9], [1.32, 0.28, 35.61], [4.14, 0.47, 35.38], [0.04, 11.48, 35.21], [2.74, 8.52, 35.07], [0.09, 5.38, 34.75], [2.78, 2.42, 34.61], [4.09, 13.43, 34.43], [1.5, 13.63, 34.2], [2.41, 4.81, 33.91], [5.01, 3.28, 33.83], [1.42, 10.28, 33.66], [0.01, 15.5, 33.51], [4.04, 6.87, 33.38], [2.87, 13.53, 33.34], [3.95, 9.98, 33.29], [1.47, 7.13, 33.35], [2.68, 6.08, 32.96], [1.31, 1.51, 32.82], [2.63, 10.64, 32.61], [5.34, 2.37, 32.55], [3.16, 14.93, 32.62], [4.14, 1.27, 32.55], [2.86, 12.25, 32.35], [0.12, 8.59, 31.82], [2.64, 5.59, 31.4], [2.13, 10.02, 31.23], [0.55, 15.22, 31.17], [5.34, 3.29, 31.23], [2.67, 0.37, 30.86], [0.22, 12.94, 29.84], [4.0, 7.63, 30.35], [4.81, 10.35, 30.25], [2.75, 6.61, 30.12], [5.39, 14.63, 29.78], [1.47, 7.61, 30.04], [0.0, 2.68, 29.69], [1.35, 1.8, 29.66], [3.81, 14.86, 29.61], [5.31, 11.44, 29.2], [4.05, 1.84, 29.46], [2.87, 9.38, 29.13], [0.89, 15.06, 28.5], [2.95, 5.78, 28.76], [0.18, 3.86, 28.61], [1.26, 11.04, 28.4], [4.13, 11.58, 28.08], [2.64, 3.59, 28.61], [2.49, 13.23, 28.6]], "relaxed_positions_A": [[0.85, 4.23, 7.03], [4.55, 1.18, 7.03], [2.7, 2.7, 7.98], [5.4, 0.0, 8.03], [4.11, 4.53, 8.95], [1.29, 0.87, 8.95], [1.27, 3.52, 9.94], [4.13, 1.89, 9.94], [2.7, 5.41, 10.91], [5.4, 2.7, 10.9], [4.63, 3.96, 11.9], [0.78, 1.45, 11.9], [3.48, 1.43, 12.9], [1.93, 3.98, 12.9], [0.0, 0.0, 13.89], [2.7, 2.7, 13.89], [1.43, 1.93, 14.88], [3.98, 3.48, 14.88], [3.98, 0.78, 15.86], [1.43, 4.63, 15.86], [0.0, 2.7, 16.85], [2.7, 0.0, 16.85], [1.93, 1.27, 17.84], [3.48, 4.13, 17.84], [0.78, 4.13, 18.82], [4.63, 1.27, 18.82], [2.7, 2.7, 19.81], [0.0, 0.0, 19.81], [4.13, 4.63, 20.8], [1.27, 0.78, 20.8], [1.16, 3.51, 21.7], [4.24, 1.86, 21.72], [2.67, 5.47, 22.82], [0.03, 2.66, 22.78], [4.3, 3.69, 23.75], [0.82, 1.3, 23.67], [3.62, 1.23, 24.7], [1.64, 3.74, 24.26], [0.13, 16.25, 25.79], [2.78, 2.75, 25.21], [1.67, 2.03, 26.46], [3.7, 3.73, 26.37], [0.85, 9.64, 7.03], [4.55, 6.59, 7.03], [2.7, 8.11, 7.98], [5.4, 5.41, 8.03], [4.11, 9.94, 8.95], [1.29, 6.28, 8.95], [1.27, 8.92, 9.94], [4.13, 7.3, 9.94], [2.7, 10.81, 10.91], [5.4, 8.11, 10.9], [4.63, 9.36, 11.9], [0.78, 6.86, 11.9], [3.48, 6.84, 12.9], [1.93, 9.38, 12.9], [0.0, 5.41, 13.89], [2.7, 8.11, 13.89], [1.43, 7.33, 14.88], [3.98, 8.89, 14.88], [3.98, 6.18, 15.86], [1.43, 10.04, 15.86], [0.0, 8.11, 16.85], [2.7, 5.41, 16.85], [1.93, 6.68, 17.84], [3.48, 9.54, 17.84], [0.78, 9.54, 18.82], [4.63, 6.68, 18.82], [2.7, 8.11, 19.81], [0.0, 5.41, 19.81], [4.13, 10.04, 20.8], [1.27, 6.18, 20.8], [1.25, 8.92, 21.81], [4.08, 7.37, 21.85], [2.73, 10.73, 22.75], [5.39, 8.14, 22.81], [4.64, 9.37, 23.9], [0.76, 6.91, 23.78], [3.3, 6.82, 24.94], [2.02, 9.59, 24.91], [5.31, 6.34, 28.29], [2.75, 8.22, 25.83], [1.53, 7.84, 27.07], [4.07, 8.82, 26.92], [0.85, 15.05, 7.03], [4.55, 11.99, 7.03], [2.7, 13.52, 7.98], [5.4, 10.81, 8.03], [4.11, 15.35, 8.95], [1.29, 11.69, 8.95], [1.27, 14.33, 9.94], [4.13, 12.7, 9.94], [2.7, 0.0, 10.91], [5.4, 13.52, 10.9], [4.63, 14.77, 11.9], [0.78, 12.26, 11.9], [3.48, 12.24, 12.9], [1.93, 14.79, 12.9], [0.0, 10.81, 13.89], [2.7, 13.52, 13.89], [1.43, 12.74, 14.88], [3.98, 14.29, 14.88], [3.98, 11.59, 15.86], [1.43, 15.44, 15.86], [0.0, 13.52, 16.85], [2.7, 10.81, 16.85], [1.93, 12.08, 17.84], [3.48, 14.95, 17.84], [0.78, 14.95, 18.82], [4.63, 12.08, 18.82], [2.7, 13.52, 19.81], [0.0, 10.81, 19.81], [4.13, 15.44, 20.8], [1.27, 11.59, 20.8], [1.17, 14.32, 21.77], [4.18, 12.71, 21.8], [2.74, 0.03, 22.66], [5.41, 13.49, 22.82], [4.45, 14.64, 23.89], [0.92, 12.25, 23.71], [3.69, 12.2, 24.59], [1.78, 14.84, 24.45], [5.44, 10.84, 25.87], [2.83, 13.63, 25.26], [1.6, 12.87, 26.32], [3.76, 14.4, 26.57], [0.1, 5.39, 49.07], [0.22, 15.32, 48.78], [3.96, 7.05, 48.85], [1.31, 7.3, 48.48], [2.56, 15.08, 48.62], [-0.09, 13.27, 48.29], [1.87, 4.21, 48.47], [5.28, 9.28, 47.9], [4.22, 0.69, 47.69], [2.77, 7.24, 47.75], [4.39, 4.08, 47.59], [1.45, 0.91, 47.63], [2.78, -0.01, 47.49], [1.25, 11.17, 47.25], [2.83, 4.38, 47.17], [0.02, 12.22, 47.08], [3.14, 8.62, 47.0], [4.15, 11.21, 46.95], [2.75, 5.96, 46.72], [0.1, 2.27, 46.28], [2.76, 15.6, 45.94], [2.33, 3.45, 45.96], [0.5, 8.93, 45.83], [0.15, 13.14, 45.72], [2.65, 10.31, 45.33], [5.3, 6.62, 44.75], [4.06, 1.32, 44.59], [5.03, 3.93, 44.55], [2.83, 0.25, 44.57], [0.09, 8.21, 44.45], [1.46, 1.11, 44.31], [0.08, 12.73, 44.16], [1.31, 11.69, 43.8], [4.16, 8.85, 43.8], [5.29, 5.32, 43.8], [4.12, 11.95, 43.74], [2.74, 3.32, 43.62], [1.34, 8.54, 43.46], [3.16, 15.54, 43.29], [0.35, 14.01, 43.2], [1.25, 5.2, 42.91], [4.07, 5.39, 42.69], [-0.02, 0.19, 42.51], [2.67, 13.44, 42.37], [0.02, 10.3, 42.05], [2.71, 7.34, 41.91], [4.03, 2.14, 41.74], [1.44, 2.33, 41.51], [2.34, 9.73, 41.22], [4.94, 8.2, 41.13], [1.35, 15.2, 40.97], [-0.06, 4.21, 40.81], [3.98, 11.79, 40.68], [2.81, 2.2, 40.62], [3.94, 14.89, 40.63], [1.38, 12.05, 40.62], [2.6, 11.01, 40.27], [1.26, 6.42, 40.14], [2.59, 15.51, 39.96], [5.3, 7.28, 39.86], [3.13, 3.54, 39.78], [4.05, 6.24, 39.75], [2.78, 0.89, 39.67], [-0.0, 13.54, 39.17], [2.6, 10.59, 38.7], [2.18, 14.72, 38.62], [0.49, 4.04, 38.61], [0.06, 8.17, 38.52], [2.66, 5.22, 38.05], [5.29, 1.66, 37.55], [4.02, 12.52, 37.48], [4.94, 15.22, 37.43], [2.77, 11.49, 37.36], [0.08, 3.25, 37.27], [1.41, 12.34, 37.08], [0.05, 7.75, 36.95], [1.28, 6.71, 36.6], [4.13, 3.87, 36.59], [5.26, 0.34, 36.6], [4.09, 6.97, 36.54], [2.71, 14.56, 36.41], [1.31, 3.56, 36.26], [3.13, 10.56, 36.09], [0.32, 9.03, 36.0], [1.22, 0.22, 35.71], [4.04, 0.41, 35.49], [-0.05, 11.42, 35.31], [2.64, 8.46, 35.17], [-0.01, 5.32, 34.85], [2.69, 2.36, 34.71], [4.0, 13.37, 34.54], [1.41, 13.57, 34.3], [2.31, 4.75, 34.01], [4.91, 3.22, 33.93], [1.32, 10.22, 33.76], [-0.08, 15.44, 33.61], [3.95, 6.81, 33.48], [2.78, 13.46, 33.43], [3.88, 9.9, 33.39], [1.37, 7.08, 33.4], [2.58, 6.02, 33.06], [1.22, 1.44, 32.91], [2.54, 10.56, 32.72], [5.25, 2.3, 32.67], [3.07, 14.86, 32.69], [4.04, 1.21, 32.62], [2.76, 12.16, 32.45], [-0.0, 8.56, 31.96], [2.58, 5.57, 31.49], [2.12, 9.82, 31.35], [0.46, 15.18, 31.31], [5.3, 3.27, 31.38], [2.57, 0.31, 30.94], [0.19, 12.89, 29.95], [3.96, 7.48, 30.19], [4.81, 10.25, 30.29], [2.64, 6.51, 30.16], [5.34, 14.57, 29.91], [1.34, 7.47, 30.05], [-0.09, 2.71, 29.84], [1.22, 1.78, 29.69], [3.77, 14.81, 29.69], [5.27, 11.41, 29.27], [3.94, 1.89, 29.57], [2.79, 9.41, 29.14], [0.91, 15.05, 28.71], [2.76, 5.62, 28.82], [0.08, 3.97, 28.84], [1.22, 11.06, 28.46], [4.06, 11.54, 28.19], [2.52, 3.34, 28.41], [2.43, 13.29, 28.52]], "largest_force_eV_per_A": 0.072}, "notes_on_the_results": {"warnings": ["Alone, the slab of La₂Si₂O₇ has states deep in its gap, as a face that isn't fully reconstructed does. Its bare levels, the dipole and the work may therefore be far from a real surface's, and so may the line-up where the crystals hardly bond.", "The joined cell has rearranged, moving an atom of Sr in SrWO₄ by 2.7 Å, and another search could end elsewhere.", "The crystals have begun to react or mix, and the values include that. These atoms have lost at least half of their shortest bonds to their own crystal, and are bonded to the other: 1 Sr of SrWO₄ (from O to O)."]}, "run_times": ["structure search with the learned potential PET-MAD and D3 (258 atoms): 602 s on 16 vCPUs (AMD EPYC).", "r²SCAN+rVV10 potentials and edges of a bulk crystal in our DFT code, 2 runs (12 to 44 atoms): 6 to 11 s each on 16 vCPUs (AMD EPYC).", "HSE06 band edges of a bulk crystal in our DFT code (12 atoms): 15 s on 16 vCPUs (Intel Xeon).", "HSE06 band edges of a bulk crystal in our DFT code (44 atoms): 19 s on 60 vCPUs (AMD EPYC).", "r²SCAN+rVV10 relaxation of a slab in our DFT code, 3 runs (126 to 258 atoms): 83 to 2,411 s each on 16 vCPUs (AMD EPYC, Intel Xeon).", "r²SCAN+rVV10 single point of a slab in our DFT code, 3 runs (126 to 258 atoms): 54 to 598 s each on 16 vCPUs (AMD EPYC, Intel Xeon)."]}